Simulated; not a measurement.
{"interface": "coincidence interface of RuAl(110) with Al-terminated α-Al2O3(0001)", "series": ["Clean interfaces of RuAl(110) with liners and caps", "Clean interfaces of conductors with Al-terminated α-Al2O3(0001)"], "method": "Plane-wave PAW r²SCAN, at 0 K, with a smooth cutoff centred on 540 eV. The cell is a slab of 200 atoms and 101 Å², with one interface, a dipole correction and 10 Å of vacuum (13 Å in its single points). Its outer faces are bare and free, since a second interface, or a face of the oxide that is held as cut, trades charge with the first across so thin an oxide. The wire, RuAl, has its own lattice, and its partner is strained to fit. All atoms were relaxed with 3×2 k-points in the plane and 0.25 eV of Gaussian smearing. The works are from single points with 5×4 k-points and 0.2 eV, extrapolated to no smearing, each with a search for lower electronic states, magnetic ones included. A parted cell has 13 Å of vacuum at its cut and 10 Å between its outer faces, and was shaken and relaxed, with one atom of each slab held. No reconstruction of a bare face was searched for. r²SCAN+rVV10, PBEsol and RPBE are single points on those structures, scaled to their own volumes of RuAl.", "search": "The learned potentials PET-MAD-XS and PET-MAD proposed forms of a slab, in six independent searches. They made 364 relaxations and 496 short anneals, over translations of one crystal and over the number of RuAl formula units at the interface. DFT's low forms then had 24 anneals of 20 or 40 ps on another learned potential. Those forms include 9 from our other searches of this interface, which had the oxide's back face held as cut, or a thicker oxide. The orientation and the partner's termination were chosen, and not searched. The interface was kept sharp, so mixing and reaction weren't tried. The wire's termination was chosen too, and it kept its formula, though a real interface may be richer in one of its elements. r²SCAN relaxed 32 of the forms. The lowest (on the finer mesh, where several were close), or a more symmetric one within 0.03 eV of it, was given the wire's other layers, shaken and relaxed again. So was its nearest rival, and the choice was made again among those. Exchanges of the wire's unlike atoms, as the potential proposed, then led to a lower form once, and the last is given.", "known_errors": "The wire's thickness wasn't tested. A real liner is often amorphous, off its formula or mixed with the wire, and a small cell has no widely spaced misfit dislocations.", "lab_check": "This sort missed its lab check, of works of adhesion. Differences between pairs were off by 1.35 J/m², or 143% of their measured size. Ours was the weakest of the one to three interfaces that we calculated for a pair. Those are at 0 K, and their bare faces can be far more reactive than real ones, while most measurements were made hot.", "doubts": ["Some of these results are doubtful; see the notes after them."], "works": {"about": "The work of adhesion parts the two materials, and leaves a perfect face of RuAl, for which any atoms come from or go to its bulk. Where the interface had moved the partner's atoms far, its face was also relaxed as cut, and the lower one counts. The work of separation leaves each face with the atoms that it had at the interface, in the nearest minimum, which needn't be their lowest. The last work parts the wire itself, and leaves its 20 nearest atoms in the cell on the partner, in the nearest minimum. The cut just behind its first, partial layer wasn't tried, and may be weaker.", "work_of_adhesion_J_m2": {"r²SCAN": 1.97, "r²SCAN+rVV10": 2.38, "PBEsol": 2.11, "RPBE": 1.42}, "work_of_separation_J_m2": {"r²SCAN": 2.54, "r²SCAN+rVV10": 2.92, "PBEsol": 2.62, "RPBE": 1.96}, "work_of_parting_within_the_wire_J_m2": {"r²SCAN": 4.31, "r²SCAN+rVV10": 4.81, "PBEsol": 4.59, "RPBE": 3.67}, "weaker_cut_by_the_works_of_separation_and_of_parting": {"between the materials": ["r²SCAN", "r²SCAN+rVV10", "PBEsol", "RPBE"]}}, "r²SCAN": {"surface_cells_of_wire_and_partner": [8, 5], "angle_between_their_shortest_lattice_vectors_deg": 0.0, "wire_strain_percent": 0, "partner_principal_strains_percent": [2.3, 0.3], "wire_thickness_A": 12.7, "partner_thickness_A": 7.9, "wire_atoms_in_a_full_layer": 16, "wire_atoms_added_at_the_interface": 4, "wires_outer_layers": [{"atoms": 4, "spacing_from_the_partners_first_layer_A": 0.26}, {"atoms": 16, "spacing_from_the_partners_first_layer_A": 2.36}], "pairs_across_the_interface": {"Al-Al": {"shortest_A": 2.63, "within_2.9_A": {"pairs_per_nm2": 10.9, "mean_A": 2.76}}, "Al-O": {"shortest_A": 1.77, "within_2.24_A": {"pairs_per_nm2": 11.9, "mean_A": 1.91}}, "Ru-Al": {"shortest_A": 2.45, "within_3.2_A": {"pairs_per_nm2": 8.9, "mean_A": 2.69}}, "Ru-O": {"shortest_A": 3.27}}, "thicknesses": "They're between each material's outermost atoms.", "layers": {"the wire's first layer": {"Al": {"atoms": 4, "hirshfeld_moment_muB": 0.0, "range_of_heights_A": 0.13}}, "the wire's second layer": {"Al": {"atoms": 7, "hirshfeld_moment_muB": 0.0, "range_of_heights_A": 0.18}, "Ru": {"atoms": 9, "hirshfeld_moment_muB": -0.05, "range_of_heights_A": 0.26}}, "the partner's first layer": {"Al": {"atoms": 5, "hirshfeld_moment_muB": 0.0, "range_of_heights_A": 0.63}}, "the wire's middle": {"Al": {"atoms": 16, "hirshfeld_moment_muB": 0.0}, "Ru": {"atoms": 16, "hirshfeld_moment_muB": 0.0}}, "the partner's middle": {"Al": {"atoms": 10, "hirshfeld_moment_muB": 0.0}, "O": {"atoms": 30, "hirshfeld_moment_muB": 0.0}}}, "work_functions_of_the_bare_faces_eV": {"wire": 4.77}, "sum_of_the_sizes_of_the_atoms_moments_muB": {"joined, with its bare outer faces": 4.5, "parted between the materials": 5.3, "parted within the wire": 14.3}, "with_more_or_fewer_of_the_wires_atoms": {"about": "These are on the relaxations' mesh, with atoms taken from or given to bulk RuAl. The search's slabs have only about 8 Å of the wire, with a free face, and could slide and rebuild. They're from before the exchanges, which were tried only on the chosen form.", "lowest_slab_found_by_atoms_added_eV": {"0": 4.93, "+2": 2.16, "+4": 0.0, "+6": 3.62}}}, "structure": {"about": "The slab's repeat, relaxed in r²SCAN, in Å. The interface is at z = 15.19, with the wire below it, and x is the wire's [001].", "cell": [[0.0, -8.436, 0.0], [11.931, 4.218, 0.0], [0.0, 0.0, 30.376]], "atoms": ["Ru 6.528 -5.574 3.248", "Ru 0.565 -5.574 3.248", "Ru 3.543 -5.572 3.249", "Ru 9.512 -1.356 3.249", "Ru 6.518 -1.354 3.253", "Ru 9.519 2.864 3.253", "Ru 3.542 -1.353 3.258", "Ru 0.566 -1.355 3.260", "Al 8.022 0.754 3.273", "Al 5.032 0.758 3.274", "Al 2.054 -7.680 3.274", "Al 11.007 -3.462 3.276", "Al 8.019 -3.463 3.277", "Al 11.010 0.753 3.283", "Al 5.032 -3.466 3.285", "Al 2.053 -3.465 3.288", "Al 8.013 -1.354 5.330", "Al 8.028 -5.572 5.331", "Al 5.033 -5.571 5.335", "Al 11.010 -1.353 5.336", "Al 2.053 -5.569 5.344", "Al 5.032 -1.353 5.353", "Al 11.006 2.865 5.354", "Ru 6.528 0.757 5.359", "Al 2.056 -1.355 5.359", "Ru 3.543 0.754 5.361", "Ru 0.565 -7.682 5.362", "Ru 9.514 0.755 5.363", "Ru 9.512 -3.461 5.363", "Ru 6.527 -3.463 5.367", "Ru 3.546 -3.460 5.374", "Ru 0.564 -3.459 5.376", "Ru 9.506 -1.360 7.424", "Ru 6.537 -5.573 7.425", "Ru 3.549 -5.574 7.441", "Ru 6.530 -1.351 7.445", "Ru 0.564 -5.569 7.446", "Ru 9.510 2.868 7.448", "Al 8.031 0.756 7.454", "Al 5.036 0.757 7.458", "Al 11.013 -3.465 7.461", "Al 8.013 -3.464 7.464", "Ru 0.564 -1.348 7.466", "Al 2.051 -7.677 7.468", "Ru 3.546 -1.342 7.470", "Al 11.001 0.758 7.474", "Al 5.029 -3.459 7.476", "Al 2.062 -3.458 7.479", "Al 10.975 -1.359 9.504", "Al 5.064 -5.577 9.505", "Al 2.065 -5.566 9.536", "Al 8.031 -1.362 9.545", "Ru 6.541 0.748 9.545", "Ru 9.519 -3.474 9.555", "Al 8.005 -5.570 9.563", "Al 11.020 2.867 9.569", "Al 5.030 -1.348 9.570", "Ru 6.524 -3.459 9.573", "Ru 9.503 0.758 9.577", "Al 2.054 -1.355 9.582", "Ru 0.557 -3.473 9.601", "Ru 3.515 0.773 9.602", "Ru 0.598 -7.665 9.617", "Ru 3.555 -3.473 9.622", "Al 5.055 0.738 11.594", "Ru 0.551 -5.555 11.631", "Ru 9.538 -1.365 11.639", "Ru 9.509 2.859 11.646", "Al 11.021 -3.480 11.646", "Ru 6.560 -1.351 11.652", "Al 7.997 -3.476 11.657", "Ru 6.476 -5.585 11.664", "Al 2.045 -3.421 11.664", "Ru 3.582 -5.555 11.668", "Al 10.983 0.785 11.690", "Ru 3.530 -1.316 11.703", "Al 8.017 0.753 11.709", "Ru 0.575 -1.319 11.721", "Al 5.080 -3.431 11.727", "Ru 2.059 -7.581 11.932", "Al 8.002 -5.594 13.662", "Al 5.095 -1.455 13.665", "Al 11.040 -1.413 13.702", "Ru 2.038 -5.682 13.723", "Ru 9.537 -3.471 13.734", "Al 8.031 -1.349 13.738", "Al 10.954 2.773 13.779", "Ru 0.607 -3.551 13.789", "Al 2.072 -1.359 13.826", "Ru 6.412 0.754 13.827", "Ru 3.455 -3.483 13.837", "Al 5.003 -5.487 13.839", "Ru 9.543 0.709 13.860", "Ru 3.791 0.692 13.864", "Ru 6.576 -3.499 13.924", "Ru 0.474 -7.834 13.983", "Al 8.037 1.085 15.753", "Al 4.827 -2.937 15.839", "Al 2.342 -7.040 15.843", "Al 9.616 -2.667 15.948", "Al 10.876 0.294 15.967", "Al 2.297 -4.138 16.147", "Al 7.182 -4.218 16.249", "Al 4.855 0.154 16.267", "Al 0.040 -0.064 16.378", "O 10.474 -1.379 16.866", "O 7.974 2.693 16.925", "O 5.484 -1.506 16.989", "O 0.649 -4.131 17.004", "O 3.068 -5.676 17.033", "O 3.307 -2.809 17.093", "O 8.128 -2.767 17.103", "O 3.133 0.153 17.104", "O 10.284 -4.024 17.134", "O 5.518 -4.101 17.136", "O 10.485 1.543 17.158", "O 0.937 -7.030 17.168", "O 0.816 -1.432 17.174", "O 7.756 0.116 17.175", "O 5.584 1.482 17.202", "Al 7.133 -1.373 17.903", "Al 2.423 -1.369 17.920", "Al 9.535 2.822 17.933", "Al 4.705 -5.589 17.934", "Al 0.017 -5.602 17.956", "Al 0.012 -2.720 18.306", "Al 7.056 1.385 18.370", "Al 4.733 -2.806 18.469", "Al 2.352 -7.027 18.490", "Al 9.489 -2.848 18.565", "O 11.186 -0.092 19.223", "O 6.407 -2.680 19.235", "O 8.753 1.561 19.239", "O 8.612 -1.390 19.246", "O 1.645 -2.684 19.248", "O 8.746 -4.341 19.249", "O 3.836 -1.380 19.250", "O 3.998 -4.320 19.256", "O 11.168 -2.663 19.259", "O 6.207 -5.595 19.259", "O 1.441 -5.592 19.267", "O 10.979 2.872 19.272", "O 6.365 -0.129 19.274", "O 3.985 -6.881 19.302", "O 1.647 -0.087 19.311", "Al 9.522 0.056 20.037", "Al 2.343 -4.177 20.108", "Al 7.101 -4.209 20.115", "Al 11.906 -4.194 20.121", "Al 4.735 0.031 20.121", "Al 7.125 -1.386 20.549", "Al 9.514 2.812 20.550", "Al 2.348 -1.397 20.555", "Al 11.896 -1.369 20.561", "Al 4.739 -5.619 20.561", "O 10.252 1.326 21.408", "O 8.030 0.013 21.410", "O 7.862 -2.892 21.414", "O 10.409 -4.201 21.426", "O 5.641 -4.208 21.427", "O 3.095 -2.886 21.430", "O 0.875 -4.200 21.431", "O 10.266 -1.287 21.431", "O 0.699 -7.098 21.434", "O 5.475 1.326 21.436", "O 3.263 -0.001 21.444", "O 7.879 -5.502 21.447", "O 0.719 -1.285 21.453", "O 5.494 -1.297 21.455", "O 3.106 -5.499 21.456", "Al 7.116 1.423 22.433", "Al 11.885 1.429 22.436", "Al 9.499 -2.791 22.437", "Al 2.339 -7.008 22.448", "Al 4.728 -2.790 22.450", "Al 9.497 0.012 22.676", "Al 7.113 -4.207 22.715", "Al 2.339 -4.204 22.718", "Al 11.879 -4.200 22.720", "Al 4.724 0.011 22.725", "O 8.790 -1.427 23.539", "O 8.633 1.360 23.542", "O 11.081 0.117 23.550", "O 11.170 2.790 23.554", "O 6.403 -5.648 23.556", "O 1.471 -2.851 23.560", "O 6.249 -2.856 23.560", "O 11.013 -2.850 23.563", "O 1.627 -5.644 23.564", "O 8.700 -4.103 23.567", "O 3.856 -7.071 23.568", "O 6.316 0.115 23.569", "O 3.929 -4.103 23.572", "O 1.539 0.117 23.572", "O 4.018 -1.430 23.572", "Al 7.099 -1.389 23.661", "Al 9.478 2.827 23.663", "Al 2.324 -1.387 23.665", "Al 11.864 -1.385 23.666", "Al 4.711 -5.608 23.672"]}, "notes_on_the_results": {"doubts": ["The searches didn't all end on one form, so a lower one may have been missed.", "Atoms of the wire have joined the partner's first layer, which is of their element, and so changed its termination. The work of separation splits that layer arbitrarily.", "The slab has an electronic state 0.06 eV below the one in which it was relaxed. The works take that state, with no new relaxation.", "For the slab the DFT code warned of lost_moment (in PBEsol and RPBE).", "For the parted cell the DFT code warned of lost_moment (in PBEsol).", "For the cell that is parted in the wire the DFT code warned of lost_moment (in PBEsol) and unconfirmed_state (in r²SCAN)."]}, "run_times": ["r²SCAN relaxation of a bulk crystal, in the DFT code, 2 runs (2 to 30 atoms): 7 to 15 s each on 8 vCPUs (AMD EPYC).", "search for the interface's forms with the learned potentials PET-MAD-XS and PET-MAD, 6 runs (164 atoms): 1,327 to 3,184 s each on 16 vCPUs (AMD EPYC, Intel Xeon).", "r²SCAN relaxation, in the DFT code, 29 runs (164 to 200 atoms): 88 to 2,892 s each on 32 vCPUs (AMD EPYC, Intel Xeon).", "r²SCAN relaxation, in the DFT code, 27 runs (164 to 200 atoms): 15 to 49 s each on one H100.", "anneals by molecular dynamics, and relaxations with a learned potential, and not DFT, 4 runs (166 to 168 atoms): 169 to 913 s each on one shared H100.", "r²SCAN single point, in the DFT code, 4 runs (168 to 200 atoms): 105 to 222 s each on 32 vCPUs (AMD EPYC, Intel Xeon).", "search for rearranged first layers with the learned potential PET-MAD, 2 runs (200 atoms): 526 to 649 s each on 16 vCPUs (AMD EPYC, Intel Xeon).", "search for exchanges of unlike atoms with the learned potential PET-MAD, 2 runs (200 atoms): 180 to 189 s each on 16 vCPUs (AMD EPYC, Intel Xeon).", "r²SCAN single point, in the DFT code, 7 runs (196 to 200 atoms): 105 to 258 s each on one H100.", "r²SCAN+rVV10 relaxation of a bulk crystal, in the DFT code (2 atoms): 12 s on 8 vCPUs (AMD EPYC).", "r²SCAN+rVV10 single point, in the DFT code, 5 runs (196 to 200 atoms): 73 to 199 s each on one H100.", "PBEsol relaxation of a bulk crystal, in the DFT code (2 atoms): 9 s on 8 vCPUs (AMD EPYC).", "PBEsol single point, in the DFT code, 5 runs (196 to 200 atoms): 38 to 68 s each on one H100.", "RPBE relaxation of a bulk crystal, in the DFT code (2 atoms): 13 s on 8 vCPUs (AMD EPYC).", "RPBE single point, in the DFT code, 5 runs (196 to 200 atoms): 45 to 80 s each on one H100."]}